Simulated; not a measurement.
{"property": "nucleation of a metal on a surface: a small cluster, flat against heaped", "metal": "Fe", "atoms": 5, "substrate": "bare GaAs(110)", "series": ["Fe clusters on bare GaAs(110), by the number of atoms", "Clusters of 5 atoms on bare GaAs(110), by the metal", "Clusters of 5 Fe atoms, by the substrate"], "slab": "The slab was cut from the bulk crystal, with 5 atomic layers and a bare, relaxed back. The lowest 2 are held. Its cell has 60 atoms.", "method": "Plane-wave PAW DFT, with a dipole correction, a 2×2 k-mesh shifted off Γ and 0.03 eV of Gaussian smearing, from which the energies are extrapolated to none. r²SCAN+rVV10 (cutoff 510 eV) chose the structures. PBEsol (420 eV) and rev-vdW-DF2 (420 eV) relaxed those again wherever they give a value, with no wider search. All are on r²SCAN+rVV10's lattice. In the DFT code each final energy had a search for lower electronic states with collinear spins, which doesn't try every magnetic order. There is no spin–orbit, zero-point or thermal term, and no vibrations were calculated. The free atom is in each method's lowest state, which needn't be the real atom's.", "search": "The learned potentials PET-MAD-S v1.6.0 and PET-OMat-S v1.0.0 (with D3) and a third one relaxed 550 random, grown and altered starts, some of them as deep as the lone adatom, and any that split or came within 4.3 Å of its periodic image was dropped. r²SCAN+rVV10 at 450 eV on a 1×1 k-mesh shifted off Γ began to relax 34 of their low structures, and went on with 11, of which 5 had the full settings. A potential also chose some of the relaxations' steps, but every structure here ends on DFT's own forces (at most 0.06 eV/Å, or 0.08 in the other relaxed methods).", "definitions": "A cluster is heaped if an atom sits on top of others, or stands over 1.2 Å above one and clearly further from the slab, so an upright one counts. Any other is called flat, and can be tilted, puckered or even three-dimensional. Either may be a saddle. One under which a bond of the slab has parted counts apart, as reacted. Reactions, alloying and defects weren't searched for. But for their difference, the energies are of the lower of flat and heaped, and a positive binding is a gain.", "known_errors": "This method missed our own marks against measurements. In r²SCAN+rVV10, dimers' binding on metals had a median error of 47% (0.09 eV; always guessing the measured median gives 34%), too strong in 6 of 14, with the right sign in 10 of 11 changes over 0.1 eV. Lone atoms' binding, nearly all on metals, had a median error of 26% (0.53 eV; always guessing the measured median gives 15%), too strong in 21 of 26, with the right sign in 48 of 62 changes over 0.1 eV. Whether the flat cluster of six is the lower gave the observed wetting in 50 of 59 pairs, and wrongly said 'wets' in 9 and 'does not wet' in 0, while guessing that metals alone are wetted gets 50. No nitride, silica or passivated face was among these. A search of twice the effort from another seed, on 25 random pairs of this sort, ended over 0.1 eV lower for 8 of 129 structures and as much higher for 1 (by at most 1.2 eV, or 11% of that one's binding against free atoms). It found 6 forms that the first hadn't, and missed 3. With a denser mesh (and a metal one layer thicker) or a wider sheet, the binding per atom of 12 clusters of four against free atoms moved by at most 0.09 eV (2%). Heaped less flat moved by at most 0.11 eV (10% of its mean size), but for one case whose new search missed the lowest heap, by 2.0 eV.", "doubts": ["Some of these results are doubtful; see the notes after them."], "note": "Its flat form's atoms differ in height by 1.5 Å, so that form isn't a level layer.", "energies_eV": {"heaped less flat, for the whole cluster (positive if flat is lower)": {"r²SCAN+rVV10": -0.24, "rev-vdW-DF2": -0.49}, "binding per atom, against lone adatoms": {"r²SCAN+rVV10": 0.51}, "binding of the last atom, against a lone adatom": {"r²SCAN+rVV10": 0.13}, "energy per atom over the bulk metal": {"r²SCAN+rVV10": 1.57, "PBEsol": 1.6, "rev-vdW-DF2": 1.55}, "binding per atom, against free atoms": {"r²SCAN+rVV10": 3.31, "PBEsol": 4.06, "rev-vdW-DF2": 3.48}, "binding against two clusters, of 3 and 2 atoms": {"r²SCAN+rVV10": 0.95, "PBEsol": -0.65, "rev-vdW-DF2": 0.78}}, "agreement_on_the_sign": {"heaped less flat, for the whole cluster (positive if flat is lower)": "all 2 methods agree"}, "changes_of_form": ["In PBEsol the flat cluster reacted with the surface.", "Of the heaped structures that r²SCAN+rVV10 followed, 10 reacted with the surface. So the one that is given may be barely stable, or a saddle.", "The methods' values for the flat cluster are of unlike magnetic states, whose atoms' moments sum to 15.1 μB in r²SCAN+rVV10, 9.7 μB in PBEsol and 14.1 μB in rev-vdW-DF2."], "reacted_over_the_lowest_intact_in_r²SCAN+rVV10_eV": -1.85, "structures_in_r²SCAN+rVV10": {"surface_cell_ang": [[11.98, 0.0], [0.0, 11.3]], "flat": {"shape": "planar", "raised_atoms": 0, "distances_between_neighbours_ang": [2.26, 2.3, 2.48, 2.59, 2.59], "each_atom's_nearest_in_the_slab_ang": ["Ga 2.46, Ga 2.50, As 2.55", "Ga 2.49, As 2.52, As 2.58, Ga 2.75", "Ga 2.49, As 2.51, As 2.60, Ga 2.70, As 2.76", "As 2.49, Ga 2.55, Ga 2.56", "As 2.51, Ga 2.52, As 2.54, Ga 2.76"], "heights_over_the_clean_slab's_highest_atom_but_H_ang": [1.15, 0.05, -0.35, 0.58, 0.04], "largest_move_of_a_slab_atom_but_H_ang": 1.05, "bader_charge_e": 1.75, "atoms'_Hirshfeld_moments_muB": [3.2, 2.9, 2.9, 3.2, 2.9], "moment_of_the_cell_muB": 16.0, "highest_filled_and_lowest_empty_level_on_the_mesh_from_the_vacuum_eV": [-4.44, -3.96], "binding_within_the_cluster_lifted_off_and_frozen_eV": 7.17, "binding_of_that_frozen_cluster_to_the_slab_eV": 9.14, "distance_to_its_periodic_image_ang": 4.7, "atoms_from_its_middle_ang": ["Fe 0.10 0.96 0.86", "Fe -1.29 -0.50 -0.25", "Fe -3.75 0.21 -0.65", "Fe 3.65 -0.07 0.29", "Fe 1.29 -0.61 -0.25"], "nearest_slab_atoms_ang": ["Ga -2.01 1.88 0.00", "As 3.87 -2.48 -0.32", "Ga 2.06 1.78 -0.45", "As 2.02 0.09 -2.55", "As -2.13 0.03 -2.56", "As -0.06 -2.76 -0.26", "As 0.06 3.31 -0.13", "Ga 5.84 1.16 -0.18", "As -3.97 -2.37 -0.36", "Ga -4.10 -1.45 -2.74", "Ga -0.04 -1.34 -2.55", "As -4.19 2.90 -0.18", "As -5.98 0.10 -2.55", "As 4.11 3.02 -0.26", "Ga 4.02 -1.34 -2.60", "Ga 1.99 -3.85 -1.00"]}, "heaped": {"shape": "three-dimensional", "raised_atoms": 2, "distances_between_neighbours_ang": [2.27, 2.29, 2.42, 2.42, 2.44, 2.48, 2.5, 2.58, 3.06], "each_atom's_nearest_in_the_slab_ang": ["As 2.49, Ga 2.63, Ga 2.63", "Ga 2.40, As 2.60, As 2.62, As 2.71", "Ga 2.45, As 2.55, As 2.66", "Ga 2.47, As 2.76", "As 2.40"], "heights_over_the_clean_slab's_highest_atom_but_H_ang": [1.32, -0.55, 0.34, 0.72, 1.45], "largest_move_of_a_slab_atom_but_H_ang": 1.36, "bader_charge_e": 1.42, "atoms'_Hirshfeld_moments_muB": [3.1, 2.8, 3.1, 3.2, 3.2], "moment_of_the_cell_muB": 16.0, "highest_filled_and_lowest_empty_level_on_the_mesh_from_the_vacuum_eV": [-4.38, -3.78], "binding_within_the_cluster_lifted_off_and_frozen_eV": 10.02, "binding_of_that_frozen_cluster_to_the_slab_eV": 6.53, "distance_to_its_periodic_image_ang": 7.7, "atoms_from_its_middle_ang": ["Fe -0.18 1.39 0.67", "Fe -0.08 0.10 -1.20", "Fe 2.20 -0.27 -0.32", "Fe -2.11 -0.22 0.06", "Fe 0.16 -1.00 0.79"], "nearest_slab_atoms_ang": ["Ga -0.07 -1.26 -3.17", "As 0.04 -2.59 -1.01", "Ga 1.89 2.11 -0.78", "Ga -2.17 2.04 -0.92", "As -0.16 3.53 -0.59", "As 3.70 -2.30 -0.67", "As 1.90 0.37 -2.88", "As -2.05 0.37 -2.90", "As -3.98 -2.13 -0.63", "Ga 3.86 -1.15 -2.84"]}, "reacted": {"shape": "three-dimensional", "distances_between_neighbours_ang": [2.33, 2.37, 2.38, 2.46, 2.5, 2.54, 2.64, 2.64], "each_atom's_nearest_in_the_slab_ang": ["As 2.32, Ga 2.34, Ga 2.35, Ga 2.37", "As 2.33, As 2.49, Ga 2.64, Ga 2.67", "Ga 2.50, As 2.56, As 2.69, As 2.71", "As 2.36, Ga 2.37, As 2.47, Ga 2.70", "As 2.55, Ga 2.60, As 2.72"], "heights_over_the_clean_slab's_highest_atom_but_H_ang": [0.03, 1.13, 0.3, -1.07, 0.47], "slab_bonds_parted": {"As–Ga": 3}, "largest_move_of_a_slab_atom_but_H_ang": 2.5, "bader_charge_e": 1.56, "atoms'_Hirshfeld_moments_muB": [2.2, 3.0, 3.1, 2.7, 3.1], "moment_of_the_cell_muB": 14.0, "highest_filled_and_lowest_empty_level_on_the_mesh_from_the_vacuum_eV": [-4.77, -4.33], "distance_to_its_periodic_image_ang": 8.2, "atoms_from_its_middle_ang": ["Fe 0.08 -1.70 -0.14", "Fe -0.07 1.44 0.96", "Fe 1.86 -0.16 0.13", "Fe -0.10 0.69 -1.24", "Fe -1.77 -0.27 0.30"], "nearest_slab_atoms_ang": ["As 0.13 -0.67 1.94", "Ga 0.25 -1.32 -2.44", "Ga 1.82 -3.12 -0.82", "As -2.12 0.72 -2.47", "Ga -1.79 -3.02 -0.77", "As 2.06 0.66 -2.45", "As -0.06 3.62 -0.23", "Ga 2.07 2.28 -0.39", "Ga -2.18 2.20 -0.42", "As 3.87 -1.92 -0.16", "As -3.90 -1.88 -0.18", "Ga 4.02 -0.82 -2.37"]}}, "lone_adatom": {"binding_against_the_free_atom_eV": {"r²SCAN+rVV10": 2.8}, "in_r²SCAN+rVV10": {"each_atom's_nearest_in_the_slab_ang": ["Ga 2.48, Ga 2.48, Ga 2.56, As 2.64, As 2.75, As 2.76"], "heights_over_the_clean_slab's_highest_atom_but_H_ang": [-0.44], "largest_move_of_a_slab_atom_but_H_ang": 0.39, "bader_charge_e": 0.47, "atoms'_Hirshfeld_moments_muB": [2.7], "moment_of_the_cell_muB": 2.0, "highest_filled_and_lowest_empty_level_on_the_mesh_from_the_vacuum_eV": [-4.77, -3.82]}}, "free_atom's_unpaired_electrons": {"r²SCAN+rVV10": 4.0, "PBEsol": 4.0, "rev-vdW-DF2": 4.0, "HSE06+D3(BJ)": 4.0}, "bulk_metal_cohesive_energy_eV": {"r²SCAN+rVV10": 4.88, "PBEsol": 5.66, "rev-vdW-DF2": 5.03}, "clean_slab_in_r²SCAN+rVV10": {"band_edges_from_the_vacuum_on_a_2x2_mesh_through_Gamma_eV": [-5.17, -4.16]}, "other_runs": "Those of the lone adatom, the clean slab and the other references are in this pair's record of two atoms, and each smaller cluster's in its own.", "notes_on_the_results": {"doubts": ["An atom of the flat cluster of 4 lies 1.7 Å below the slab's highest atom but H, and so in the surface or a hollow of it.", "An atom of the heaped cluster of 4 lies 1.1 Å below the slab's highest atom but H, and so in the surface or a hollow of it.", "With 5 Fe a learned potential gave a lower structure that came too near its periodic image, such as an endless chain, so a larger cell may hold a lower and longer shape.", "With 2, 3, 4 and 5 Fe a reacted structure lies lower in r²SCAN+rVV10, so the intact ones that the energies use are only metastable."]}, "run_times": ["relaxations with a learned potential, and not DFT, 5 runs (65 atoms): 1 to 24 s each on one shared H100.", "search for a cluster's structures on the learned potential PET-MAD-S v1.6.0 (65 atoms): 567 s on 8 vCPUs (AMD EPYC).", "search for a cluster's structures on the learned potential PET-OMat-S v1.0.0 (65 atoms): 346 s on 8 vCPUs (Intel Xeon).", "r²SCAN+rVV10 points of a first look at a cluster, in the DFT code, 12 runs (65 atoms): 12 to 20 s each on one H100.", "r²SCAN+rVV10 points of a first look at a cluster (first steps chosen on PET-MAD-S v1.6.0, corrected to them), in the DFT code, 11 runs (65 atoms): 20 to 40 s each on one H100.", "r²SCAN+rVV10 points of a first look at a cluster (first steps chosen on PET-OMat-S v1.0.0, corrected to them), in the DFT code, 11 runs (65 atoms): 18 to 32 s each on one H100.", "r²SCAN+rVV10 points that relax a cluster, in the DFT code, 4 runs (65 atoms): 17 to 26 s each on one H100.", "r²SCAN+rVV10 points that relax a cluster (first steps chosen on PET-MAD-S v1.6.0, corrected to them), in the DFT code, 3 runs (65 atoms): 45 to 51 s each on one H100.", "r²SCAN+rVV10 points that relax a cluster (first steps chosen on PET-OMat-S v1.0.0, corrected to them), in the DFT code, 4 runs (65 atoms): 44 to 74 s each on one H100.", "r²SCAN+rVV10 points that relax a cluster, with the search for lower states, in the DFT code, 5 runs (65 atoms): 69 to 130 s each on one H100.", "search for a cluster's structures at the lone adatom's depth, on the learned potential PET-MAD-S v1.6.0, 2 runs (65 atoms): 111 to 157 s each on 16 vCPUs (AMD EPYC).", "search for a cluster's structures at the lone adatom's depth, on the learned potential PET-OMat-S v1.0.0, 2 runs (65 atoms): 81 to 105 s each on 16 vCPUs (AMD EPYC, Intel Xeon).", "r²SCAN+rVV10 points that relax a cluster, with the search for lower states (first steps chosen on PET-MAD-S v1.6.0, corrected to them), in the DFT code (65 atoms): 85 s on one H100.", "PBEsol points that relax a cluster, with the search for lower states, in the DFT code, 2 runs (65 atoms): 66 to 71 s each on one H100.", "rev-vdW-DF2 points that relax a cluster, with the search for lower states, in the DFT code, 2 runs (65 atoms): 60 to 64 s each on one H100.", "r²SCAN+rVV10 single points of a cluster lifted off its slab, with the search for lower states, in the DFT code, 2 runs (5 atoms): 41 to 45 s each on one H100."]}